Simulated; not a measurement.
{"series": "Clusters of 5 Ir atoms", "what_changes": "the substrate", "about": "These values are gathered from the members' own records, and the series may have further members that aren't given here. A pair of members is compared in the methods that have both. The methods disagree on it if two put it in opposite orders, each by more than any stated margin, and it's otherwise too close to tell if one is within that margin. Signs are counted likewise. A percentage is null where the mean size is within the margin. Agreement between methods doesn't show that they're right.", "quantities": [{"quantity": "heaped less flat, for the whole cluster (positive if flat is lower), in eV", "methods_and_checks": ["Slab DFT in our DFT code, on the lowest flat and heaped clusters that a search with learned potentials and DFT found. Each semilocal method relaxed those, and any hybrid's or VASP's values are single points. A positive binding is a gain. One that breaks or much stretches a bond of the slab counts as reacted, and is used only where no other was found, or where most clusters react. A cluster is heaped if an atom sits on top of others, or stands over 1.2 Å above one and clearly further from the slab, so an upright one counts. Any other is called flat, and can be tilted, puckered or even three-dimensional. Either may be a saddle. This method missed our own marks against measurements. In r²SCAN+rVV10, dimers' binding on metals had a median error of 47% (0.09 eV; always guessing the measured median gives 34%), too strong in 6 of 14, with the right sign in 10 of 11 changes over 0.1 eV. Lone atoms' binding, nearly all on metals, had a median error of 26% (0.53 eV; always guessing the measured median gives 15%), too strong in 21 of 26, with the right sign in 48 of 62 changes over 0.1 eV. Whether the flat cluster of six is the lower gave the observed wetting in 50 of 59 pairs, and wrongly said 'wets' in 9 and 'does not wet' in 0, while guessing that metals alone are wetted gets 50. No nitride, silica or passivated face was among these. The search can miss a form's lowest cluster, and the slab, its mesh or a sheet's cell can be too small. A search of twice the effort from another seed, on 25 random pairs whose surface mostly stays intact, ended over 0.1 eV lower for 8 of 129 structures and as much higher for 1 (by at most 1.2 eV, or 11% of that one's binding against free atoms). It found 6 forms that the first hadn't, and missed 3. With a denser mesh (and a metal one layer thicker) or a wider sheet, the binding per atom of 12 clusters of four against free atoms moved by at most 0.09 eV (2%). Heaped less flat moved by at most 0.11 eV (10% of its mean size), but for one case whose new search missed the lowest heap, by 2.0 eV."], "members": [{"member": "Ag(111)", "note": "A reacted structure lies 1.0 eV lower in r²SCAN+rVV10. Its own record lists doubts.", "r²SCAN+rVV10": 0.52, "RPBE": 0.28, "PBEsol": 0.31}, {"member": "Co(0001)", "note": "A reacted structure lies 0.4 eV lower in RPBE. Its own record lists doubts.", "RPBE": 0.83, "r²SCAN+rVV10": 1.24}, {"member": "Cu(100)", "note": "Its own record lists doubts.", "r²SCAN+rVV10": 0.76, "RPBE": 0.42, "PBEsol": 0.58}, {"member": "Cu(111)", "note": "Its own record lists doubts.", "r²SCAN+rVV10": 0.87, "RPBE": 0.53, "PBEsol": 0.69}, {"member": "Ir(111)", "note": "Its own record lists doubts.", "r²SCAN+rVV10": 0.75, "RPBE": 0.47, "PBEsol": 0.7}, {"member": "Mo(110)", "r²SCAN+rVV10": 2.8, "RPBE": 2.65, "PBEsol": 2.61}, {"member": "Pt(111)", "note": "Its own record lists doubts.", "r²SCAN+rVV10": 0.43, "RPBE": 0.14, "PBEsol": 0.3}, {"member": "Rh(111)", "note": "Its own record lists doubts.", "PBEsol": 0.68, "r²SCAN+rVV10": 0.7, "RPBE": 0.45}, {"member": "Ru(0001)", "note": "Its own record lists doubts.", "r²SCAN+rVV10": 1.45, "RPBE": 1.05, "PBEsol": 1.51}, {"member": "TiN(111), with a full layer of O in the places of the next N", "note": "A reacted structure lies 1.1 eV lower in r²SCAN+rVV10. Its own record lists doubts.", "r²SCAN+rVV10": -1.41, "PBEsol": -1.48}, {"member": "W(110)", "r²SCAN+rVV10": 3.45, "RPBE": 3.15, "PBEsol": 3.27}, {"member": "a free monolayer of MoS₂, with one top S in 16 missing", "note": "Its own record lists doubts.", "r²SCAN+rVV10": -1.87, "PBEsol": -1.2, "rev-vdW-DF2": -1.84}, {"member": "bare AlN(10-10)", "note": "Its own record lists doubts.", "r²SCAN+rVV10": 0.0, "PBEsol": -0.33, "rev-vdW-DF2": -0.31}, {"member": "bare GaN(10-10)", "note": "Its own record lists doubts.", "r²SCAN+rVV10": 0.15, "PBEsol": -0.1, "rev-vdW-DF2": 0.12}, {"member": "bare IrO₂(110)", "note": "Its own record lists doubts.", "r²SCAN+rVV10": -0.98, "RPBE": -1.24, "PBEsol": -1.18}, {"member": "bare MgO(100)", "note": "Its flat form's atoms differ in height by 1.1 Å, so that form isn't a level layer. Its own record lists doubts.", "r²SCAN+rVV10": -1.66, "PBEsol": -1.88, "rev-vdW-DF2": -1.42}, {"member": "bare NiAl(110)", "note": "A reacted structure lies 1.1 eV lower in r²SCAN+rVV10. Its own record lists doubts.", "r²SCAN+rVV10": 0.95, "RPBE": 0.87}, {"member": "bare RuAl(110)", "note": "Its own record lists doubts.", "PBEsol": 1.01, "r²SCAN+rVV10": 1.16, "RPBE": 0.86}, {"member": "bare RuO₂(110)", "note": "Its own record lists doubts.", "PBEsol": -1.18, "r²SCAN+rVV10": -0.98, "RPBE": -1.26}, {"member": "bare TaC(100)", "note": "Its own record lists doubts.", "r²SCAN+rVV10": -0.27, "RPBE": -0.47, "PBEsol": -0.46}, {"member": "bare TiC(100)", "note": "A reacted structure lies 0.4 eV lower in r²SCAN+rVV10. Its own record lists doubts.", "r²SCAN+rVV10": 0.33, "RPBE": 0.15, "PBEsol": 0.37}, {"member": "bare TiN(100)", "note": "Its own record lists doubts.", "r²SCAN+rVV10": -1.01, "RPBE": -0.97, "PBEsol": -1.28}, {"member": "bare WC(0001), ending in W", "note": "Its own record lists doubts.", "r²SCAN+rVV10": 2.94, "RPBE": 2.63, "PBEsol": 2.74}, {"member": "bare ZrN(100)", "note": "Its flat form's atoms differ in height by 1.0 Å, so that form isn't a level layer. Its own record lists doubts.", "r²SCAN+rVV10": -1.41, "RPBE": -1.3, "PBEsol": -1.75}, {"member": "bare monoclinic HfO₂(-111)", "note": "Its flat form's atoms differ in height by 0.9 Å, so that form isn't a level layer. In rev-vdW-DF2 its lone adatom is another, from a wider search. Its own record lists doubts.", "r²SCAN+rVV10": -0.53, "PBEsol": -0.85, "rev-vdW-DF2": -0.69}, {"member": "bare monoclinic WO₃(001)", "note": "Its flat form's atoms differ in height by 1.5 Å, so that form isn't a level layer. Its own record lists doubts.", "r²SCAN+rVV10": -1.16, "PBEsol": -1.53, "rev-vdW-DF2": -1.31}, {"member": "bare monoclinic ZrO₂(-111)", "note": "Its flat form's atoms differ in height by 0.9 Å, so that form isn't a level layer. Its own record lists doubts.", "r²SCAN+rVV10": -0.54, "PBEsol": -0.88, "rev-vdW-DF2": -0.7}, {"member": "bare rutile TiO₂(110)", "r²SCAN+rVV10": -1.16, "PBEsol": -1.38, "rev-vdW-DF2": -1.17}, {"member": "bare wurtzite ZnO(10-10)", "note": "Its flat form's atoms differ in height by 1.5 Å, so that form isn't a level layer. A reacted structure lies 0.9 eV lower in r²SCAN+rVV10. Its own record lists doubts.", "r²SCAN+rVV10": 0.27, "PBEsol": 0.31, "rev-vdW-DF2": 0.27}, {"member": "bare α-Al₂O₃(0001)", "note": "Its flat form's atoms differ in height by 1.3 Å, so that form isn't a level layer. Its own record lists doubts.", "r²SCAN+rVV10": -0.21, "PBEsol": -0.16, "rev-vdW-DF2": -0.13}, {"member": "bare α-MoO₃(010)", "note": "Its flat form's atoms differ in height by 0.9 Å, so that form isn't a level layer. Its own record lists doubts.", "r²SCAN+rVV10": -0.79, "PBEsol": -0.66, "rev-vdW-DF2": -0.84}, {"member": "bare β-Mo₂N(001)", "note": "A reacted structure lies 1.6 eV lower in PBEsol. Its own record lists doubts.", "PBEsol": 0.35, "r²SCAN+rVV10": 0.33, "RPBE": 0.11}, {"member": "bare β-Si₃N₄(0001)", "note": "Its flat form's atoms differ in height by 0.9 Å, so that form isn't a level layer.", "r²SCAN+rVV10": 0.11, "PBEsol": 0.19, "rev-vdW-DF2": 0.14}, {"member": "fluorinated α-Al₂O₃(0001), with 15.3 bridging F per nm²", "note": "Its flat form's atoms differ in height by 1.1 Å, so that form isn't a level layer. Its own record lists doubts.", "r²SCAN+rVV10": -0.18, "PBEsol": -0.26, "rev-vdW-DF2": 0.01}, {"member": "graphene", "note": "Its flat form's atoms differ in height by 1.0 Å, so that form isn't a level layer. In PBEsol its lone adatom is another, from a wider search.", "r²SCAN+rVV10": -1.34, "PBEsol": -1.13, "rev-vdW-DF2": -1.29}, {"member": "hydroxylated α-Al₂O₃(0001), with 15.3 bridging OH per nm²", "note": "Its flat form's atoms differ in height by 1.0 Å, so that form isn't a level layer. Its own record lists doubts.", "r²SCAN+rVV10": -1.5, "PBEsol": -1.4, "rev-vdW-DF2": -1.21}, {"member": "monolayer 1T-PtSe₂", "note": "A reacted structure lies 2.0 eV lower in r²SCAN+rVV10. Its own record lists doubts.", "r²SCAN+rVV10": -1.25, "PBEsol": -1.5, "rev-vdW-DF2": -1.2}, {"member": "monolayer MoSe₂", "note": "Its own record lists doubts.", "r²SCAN+rVV10": -1.58, "PBEsol": -1.62, "rev-vdW-DF2": -1.56}, {"member": "monolayer MoS₂", "note": "Its flat form's atoms differ in height by 0.8 Å, so that form isn't a level layer. Its own record lists doubts.", "r²SCAN+rVV10": -1.27, "PBEsol": -1.26, "rev-vdW-DF2": -1.35}, {"member": "monolayer MoTe₂", "note": "Its flat form's atoms differ in height by 1.0 Å, so that form isn't a level layer. Its own record lists doubts.", "r²SCAN+rVV10": -1.29, "PBEsol": -1.32, "rev-vdW-DF2": -1.34}, {"member": "monolayer WSe₂", "note": "Its own record lists doubts.", "r²SCAN+rVV10": -1.75, "PBEsol": -1.8, "rev-vdW-DF2": -1.8}, {"member": "monolayer WS₂", "note": "Its own record lists doubts.", "r²SCAN+rVV10": -1.34, "PBEsol": -1.36, "rev-vdW-DF2": -1.35}, {"member": "monolayer h-BN", "note": "Its flat form's atoms differ in height by 0.9 Å, so that form isn't a level layer. In rev-vdW-DF2 its lone adatom is another, from a wider search.", "r²SCAN+rVV10": -1.06, "rev-vdW-DF2": -0.77}, {"member": "α-cristobalite SiO₂(101) with 2.4 OSiMe₃ and 2.4 OH per nm²", "note": "Its flat form's atoms differ in height by 2.0 Å, so that form isn't a level layer. A reacted structure lies 2.4 eV lower in r²SCAN+rVV10. Its own record lists doubts.", "r²SCAN+rVV10": -0.1}, {"member": "α-cristobalite SiO₂(101) with 4.9 NH₂ per nm²", "note": "A reacted structure lies 0.9 eV lower in r²SCAN+rVV10. Its own record lists doubts.", "r²SCAN+rVV10": -0.49, "PBEsol": -0.24, "rev-vdW-DF2": -0.25}, {"member": "α-cristobalite SiO₂(101) with 4.9 single silanols per nm²", "note": "Its flat form's atoms differ in height by 1.0 Å, so that form isn't a level layer. A reacted structure lies 1.1 eV lower in r²SCAN+rVV10. Its own record lists doubts.", "r²SCAN+rVV10": -0.21, "PBEsol": 0.07, "rev-vdW-DF2": 0.23}, {"member": "β-Si₃N₄(10-10) with 4.5 NH₂ and 4.5 NH per nm²", "note": "Its flat form's atoms differ in height by 0.8 Å, so that form isn't a level layer. A reacted structure lies 0.8 eV lower in r²SCAN+rVV10. Its own record lists doubts.", "r²SCAN+rVV10": -0.53, "PBEsol": -0.74, "rev-vdW-DF2": -0.49}], "agreement": {"margin": 0.05, "PBEsol against r²SCAN+rVV10": {"on_each_member's_sign": {"agree": 40, "disagree": 2, "too_close_to_tell": 1}, "on_each_pair's_order": {"agree": 815, "disagree": 42, "too_close_to_tell": 46}, "mean_difference": -0.0826, "mean_absolute_difference_as_percent_of_the_mean_size": 17.0, "mean_absolute_difference_in_changes_between_members_as_percent_of_their_mean_size": 15.7}, "rev-vdW-DF2 against r²SCAN+rVV10": {"on_each_member's_sign": {"agree": 22, "disagree": 1, "too_close_to_tell": 2}, "on_each_pair's_order": {"agree": 258, "disagree": 15, "too_close_to_tell": 27}, "mean_difference": 0.0372, "mean_absolute_difference_as_percent_of_the_mean_size": 13.7, "mean_absolute_difference_in_changes_between_members_as_percent_of_their_mean_size": 24.5}, "RPBE against r²SCAN+rVV10": {"on_each_member's_sign": {"agree": 20, "disagree": 0}, "on_each_pair's_order": {"agree": 176, "disagree": 0, "too_close_to_tell": 14}, "mean_difference": -0.234, "mean_absolute_difference_as_percent_of_the_mean_size": 21.3, "mean_absolute_difference_in_changes_between_members_as_percent_of_their_mean_size": 9.7}}}, {"quantity": "binding per atom, against lone adatoms, in eV", "methods_and_checks": ["Slab DFT in our DFT code, on the lowest flat and heaped clusters that a search with learned potentials and DFT found. Each semilocal method relaxed those, and any hybrid's or VASP's values are single points. A positive binding is a gain. One that breaks or much stretches a bond of the slab counts as reacted, and is used only where no other was found, or where most clusters react. A cluster is heaped if an atom sits on top of others, or stands over 1.2 Å above one and clearly further from the slab, so an upright one counts. Any other is called flat, and can be tilted, puckered or even three-dimensional. Either may be a saddle. This method missed our own marks against measurements. In r²SCAN+rVV10, dimers' binding on metals had a median error of 47% (0.09 eV; always guessing the measured median gives 34%), too strong in 6 of 14, with the right sign in 10 of 11 changes over 0.1 eV. Lone atoms' binding, nearly all on metals, had a median error of 26% (0.53 eV; always guessing the measured median gives 15%), too strong in 21 of 26, with the right sign in 48 of 62 changes over 0.1 eV. Whether the flat cluster of six is the lower gave the observed wetting in 50 of 59 pairs, and wrongly said 'wets' in 9 and 'does not wet' in 0, while guessing that metals alone are wetted gets 50. No nitride, silica or passivated face was among these. The search can miss a form's lowest cluster, and the slab, its mesh or a sheet's cell can be too small. A search of twice the effort from another seed, on 25 random pairs whose surface mostly stays intact, ended over 0.1 eV lower for 8 of 129 structures and as much higher for 1 (by at most 1.2 eV, or 11% of that one's binding against free atoms). It found 6 forms that the first hadn't, and missed 3. With a denser mesh (and a metal one layer thicker) or a wider sheet, the binding per atom of 12 clusters of four against free atoms moved by at most 0.09 eV (2%). Heaped less flat moved by at most 0.11 eV (10% of its mean size), but for one case whose new search missed the lowest heap, by 2.0 eV."], "members": [{"member": "Ag(111)", "note": "A reacted structure lies 1.0 eV lower in r²SCAN+rVV10. Its own record lists doubts.", "r²SCAN+rVV10": 1.98, "RPBE": 1.88, "PBEsol": 2.1}, {"member": "Co(0001)", "note": "A reacted structure lies 0.4 eV lower in RPBE. Its own record lists doubts.", "RPBE": 0.53, "r²SCAN+rVV10": 0.53}, {"member": "Cu(100)", "note": "Its own record lists doubts.", "r²SCAN+rVV10": 1.06, "RPBE": 0.89, "PBEsol": 1.07}, {"member": "Cu(111)", "note": "Its own record lists doubts.", "r²SCAN+rVV10": 1.59, "RPBE": 1.35, "PBEsol": 1.58}, {"member": "Ir(111)", "note": "Its own record lists doubts.", "r²SCAN+rVV10": 0.91, "RPBE": 0.74, "PBEsol": 0.95}, {"member": "Mo(110)", "r²SCAN+rVV10": 0.24, "RPBE": 0.16, "PBEsol": 0.28}, {"member": "Pt(111)", "note": "Its own record lists doubts.", "r²SCAN+rVV10": 1.02, "RPBE": 0.88, "PBEsol": 1.2}, {"member": "Rh(111)", "note": "Its own record lists doubts.", "PBEsol": 1.17, "r²SCAN+rVV10": 1.05, "RPBE": 0.94}, {"member": "Ru(0001)", "note": "Its own record lists doubts.", "r²SCAN+rVV10": 0.56, "RPBE": 0.43, "PBEsol": 0.63}, {"member": "Ta(110)", "r²SCAN+rVV10": -0.13, "RPBE": -0.17, "PBEsol": -0.06}, {"member": "Ti(0001)", "note": "Its own record lists doubts.", "PBEsol": -0.07, "r²SCAN+rVV10": 0.21, "RPBE": -0.11}, {"member": "TiN(111), with a full layer of NH in the places of the next N", "note": "A reacted structure lies 3.2 eV lower in r²SCAN+rVV10. Its own record lists doubts.", "r²SCAN+rVV10": 1.41, "RPBE": 1.44, "PBEsol": 0.75}, {"member": "TiN(111), with a full layer of O in the places of the next N", "note": "A reacted structure lies 1.1 eV lower in r²SCAN+rVV10. Its own record lists doubts.", "r²SCAN+rVV10": 2.73, "RPBE": 2.82, "PBEsol": 2.85}, {"member": "TiN(111), with a full layer of O in the places of the next N, and H on one O in three", "note": "A reacted structure lies 2.3 eV lower in r²SCAN+rVV10. Its own record lists doubts.", "r²SCAN+rVV10": 2.93, "RPBE": 2.94}, {"member": "W(110)", "r²SCAN+rVV10": 0.24, "RPBE": 0.15, "PBEsol": 0.27}, {"member": "a free monolayer of MoS₂, with one top S in 16 missing", "note": "The lone adatom sits in the cell's one vacancy, so a binding against lone adatoms or smaller clusters sets one cluster on one vacancy against parts that each have their own. It's far weaker than the binding of an atom that arrives over the perfect sheet, and a negative value doesn't mean that the atoms repel. Its own record lists doubts.", "r²SCAN+rVV10": -0.15, "PBEsol": -0.02, "rev-vdW-DF2": -0.09}, {"member": "bare AlN(10-10)", "note": "Its own record lists doubts.", "r²SCAN+rVV10": 1.63, "PBEsol": 1.71, "rev-vdW-DF2": 1.67}, {"member": "bare GaN(10-10)", "note": "Its own record lists doubts.", "r²SCAN+rVV10": 1.6, "PBEsol": 1.86, "rev-vdW-DF2": 1.65}, {"member": "bare IrO₂(110)", "note": "Its own record lists doubts.", "r²SCAN+rVV10": 1.72, "RPBE": 1.71, "PBEsol": 2.03}, {"member": "bare MgO(100)", "note": "Its flat form's atoms differ in height by 1.1 Å, so that form isn't a level layer. Its own record lists doubts.", "r²SCAN+rVV10": 2.5, "PBEsol": 2.88, "rev-vdW-DF2": 2.59}, {"member": "bare NiAl(110)", "note": "A reacted structure lies 1.1 eV lower in r²SCAN+rVV10. Its own record lists doubts.", "r²SCAN+rVV10": 0.57, "RPBE": 0.52}, {"member": "bare RuAl(110)", "note": "Its own record lists doubts.", "PBEsol": 0.6, "r²SCAN+rVV10": 0.65, "RPBE": 0.55}, {"member": "bare RuO₂(110)", "note": "Its own record lists doubts.", "PBEsol": 1.8, "r²SCAN+rVV10": 1.83, "RPBE": 1.35}, {"member": "bare TaC(100)", "note": "Its own record lists doubts.", "r²SCAN+rVV10": 0.82, "RPBE": 0.69, "PBEsol": 0.84}, {"member": "bare TiC(100)", "note": "A reacted structure lies 0.4 eV lower in r²SCAN+rVV10. Its own record lists doubts.", "r²SCAN+rVV10": 1.03, "RPBE": 0.91, "PBEsol": 1.02}, {"member": "bare TiN(100)", "note": "Its own record lists doubts.", "r²SCAN+rVV10": 1.14, "RPBE": 1.04, "PBEsol": 1.27}, {"member": "bare TiN(111), ending in Ti", "note": "Its own record lists doubts.", "PBEsol": 0.05, "r²SCAN+rVV10": 0.18, "RPBE": 0.01}, {"member": "bare WC(0001), ending in W", "note": "Its own record lists doubts.", "r²SCAN+rVV10": 0.29, "RPBE": 0.19, "PBEsol": 0.27}, {"member": "bare ZrN(100)", "note": "Its flat form's atoms differ in height by 1.0 Å, so that form isn't a level layer. Its own record lists doubts.", "r²SCAN+rVV10": 0.72, "RPBE": 0.7, "PBEsol": 0.93}, {"member": "bare monoclinic HfO₂(-111)", "note": "Its flat form's atoms differ in height by 0.9 Å, so that form isn't a level layer. In rev-vdW-DF2 its lone adatom is another, from a wider search. Its own record lists doubts.", "r²SCAN+rVV10": 2.09, "PBEsol": 2.29, "rev-vdW-DF2": 2.15}, {"member": "bare monoclinic WO₃(001)", "note": "Its flat form's atoms differ in height by 1.5 Å, so that form isn't a level layer. Its own record lists doubts.", "r²SCAN+rVV10": 1.29, "PBEsol": 1.25, "rev-vdW-DF2": 1.34}, {"member": "bare monoclinic ZrO₂(-111)", "note": "Its flat form's atoms differ in height by 0.9 Å, so that form isn't a level layer. Its own record lists doubts.", "r²SCAN+rVV10": 1.98, "PBEsol": 2.03, "rev-vdW-DF2": 2.03}, {"member": "bare rutile TiO₂(110)", "r²SCAN+rVV10": 2.32}, {"member": "bare wurtzite ZnO(10-10)", "note": "Its flat form's atoms differ in height by 1.5 Å, so that form isn't a level layer. A reacted structure lies 0.9 eV lower in r²SCAN+rVV10. Its own record lists doubts.", "r²SCAN+rVV10": 2.25, "PBEsol": 2.62, "rev-vdW-DF2": 2.36}, {"member": "bare α-Al₂O₃(0001)", "note": "Its flat form's atoms differ in height by 1.3 Å, so that form isn't a level layer. Its own record lists doubts.", "r²SCAN+rVV10": 2.58, "PBEsol": 2.92, "rev-vdW-DF2": 2.65}, {"member": "bare α-MoO₃(010)", "note": "Its flat form's atoms differ in height by 0.9 Å, so that form isn't a level layer. Its own record lists doubts.", "r²SCAN+rVV10": 0.74, "PBEsol": 0.79, "rev-vdW-DF2": 0.76}, {"member": "bare β-Mo₂N(001)", "note": "A reacted structure lies 1.6 eV lower in PBEsol. Its own record lists doubts.", "PBEsol": 0.21, "r²SCAN+rVV10": 0.21, "RPBE": 0.01}, {"member": "bare β-Si₃N₄(0001)", "note": "Its flat form's atoms differ in height by 0.9 Å, so that form isn't a level layer.", "r²SCAN+rVV10": 0.17, "PBEsol": 0.12, "rev-vdW-DF2": 0.2}, {"member": "fluorinated α-Al₂O₃(0001), with 15.3 bridging F per nm²", "note": "Its flat form's atoms differ in height by 1.1 Å, so that form isn't a level layer. Its own record lists doubts.", "r²SCAN+rVV10": 3.5, "PBEsol": 4.36, "rev-vdW-DF2": 3.84}, {"member": "graphene", "note": "Its flat form's atoms differ in height by 1.0 Å, so that form isn't a level layer. In PBEsol its lone adatom is another, from a wider search.", "r²SCAN+rVV10": 2.77, "PBEsol": 2.86, "rev-vdW-DF2": 2.75}, {"member": "hydroxylated α-Al₂O₃(0001), with 15.3 bridging OH per nm²", "note": "Its flat form's atoms differ in height by 1.0 Å, so that form isn't a level layer. Its own record lists doubts.", "r²SCAN+rVV10": 2.79, "PBEsol": 3.15, "rev-vdW-DF2": 2.87}, {"member": "monolayer 1T-PtSe₂", "note": "A reacted structure lies 2.0 eV lower in r²SCAN+rVV10. Its own record lists doubts.", "r²SCAN+rVV10": 1.92, "PBEsol": 1.91, "rev-vdW-DF2": 1.79}, {"member": "monolayer MoSe₂", "note": "Its own record lists doubts.", "r²SCAN+rVV10": 1.65, "PBEsol": 1.54, "rev-vdW-DF2": 1.63}, {"member": "monolayer MoS₂", "note": "Its flat form's atoms differ in height by 0.8 Å, so that form isn't a level layer. Its own record lists doubts.", "r²SCAN+rVV10": 1.52, "PBEsol": 1.47, "rev-vdW-DF2": 1.52}, {"member": "monolayer MoTe₂", "note": "Its flat form's atoms differ in height by 1.0 Å, so that form isn't a level layer. Its own record lists doubts.", "r²SCAN+rVV10": 1.3, "PBEsol": 1.31, "rev-vdW-DF2": 1.33}, {"member": "monolayer WSe₂", "note": "Its own record lists doubts.", "r²SCAN+rVV10": 1.9, "PBEsol": 1.75, "rev-vdW-DF2": 1.86}, {"member": "monolayer WS₂", "note": "Its own record lists doubts.", "r²SCAN+rVV10": 1.79, "PBEsol": 1.62, "rev-vdW-DF2": 1.76}, {"member": "monolayer h-BN", "note": "Its flat form's atoms differ in height by 0.9 Å, so that form isn't a level layer. In rev-vdW-DF2 its lone adatom is another, from a wider search.", "r²SCAN+rVV10": 2.93, "PBEsol": 3.11, "rev-vdW-DF2": 2.95}, {"member": "α-cristobalite SiO₂(101) with 2.4 OSiMe₃ and 2.4 OH per nm²", "note": "Its flat form's atoms differ in height by 2.0 Å, so that form isn't a level layer. A reacted structure lies 2.4 eV lower in r²SCAN+rVV10. Its own record lists doubts.", "r²SCAN+rVV10": 2.23, "PBEsol": 2.34, "rev-vdW-DF2": 2.33}, {"member": "α-cristobalite SiO₂(101) with 4.9 Cl per nm²", "note": "A reacted structure lies 3.3 eV lower in r²SCAN+rVV10. Its own record lists doubts.", "r²SCAN+rVV10": 2.53, "PBEsol": 2.62}, {"member": "α-cristobalite SiO₂(101) with 4.9 F per nm²", "note": "Its flat form's atoms differ in height by 0.9 Å, so that form isn't a level layer. A reacted structure lies 0.6 eV lower in r²SCAN+rVV10. Its own record lists doubts.", "r²SCAN+rVV10": 3.04, "PBEsol": 3.11}, {"member": "α-cristobalite SiO₂(101) with 4.9 NH₂ per nm²", "note": "A reacted structure lies 0.9 eV lower in r²SCAN+rVV10. Its own record lists doubts.", "r²SCAN+rVV10": 1.28, "PBEsol": 1.24, "rev-vdW-DF2": 1.33}, {"member": "α-cristobalite SiO₂(101) with 4.9 single silanols per nm²", "note": "Its flat form's atoms differ in height by 1.0 Å, so that form isn't a level layer. A reacted structure lies 1.1 eV lower in r²SCAN+rVV10. Its own record lists doubts.", "r²SCAN+rVV10": 2.7, "PBEsol": 2.6, "rev-vdW-DF2": 2.78}, {"member": "β-Si₃N₄(10-10) with 4.5 NH₂ and 4.5 NH per nm²", "note": "Its flat form's atoms differ in height by 0.8 Å, so that form isn't a level layer. A reacted structure lies 0.8 eV lower in r²SCAN+rVV10. Its own record lists doubts.", "r²SCAN+rVV10": 2.17, "PBEsol": 1.92, "rev-vdW-DF2": 2.19}]}, {"quantity": "energy per atom over the bulk metal, in eV", "methods_and_checks": ["Slab DFT in our DFT code, on the lowest flat and heaped clusters that a search with learned potentials and DFT found. Each semilocal method relaxed those, and any hybrid's or VASP's values are single points. A positive binding is a gain. One that breaks or much stretches a bond of the slab counts as reacted, and is used only where no other was found, or where most clusters react. A cluster is heaped if an atom sits on top of others, or stands over 1.2 Å above one and clearly further from the slab, so an upright one counts. Any other is called flat, and can be tilted, puckered or even three-dimensional. Either may be a saddle. This method missed our own marks against measurements. In r²SCAN+rVV10, dimers' binding on metals had a median error of 47% (0.09 eV; always guessing the measured median gives 34%), too strong in 6 of 14, with the right sign in 10 of 11 changes over 0.1 eV. Lone atoms' binding, nearly all on metals, had a median error of 26% (0.53 eV; always guessing the measured median gives 15%), too strong in 21 of 26, with the right sign in 48 of 62 changes over 0.1 eV. Whether the flat cluster of six is the lower gave the observed wetting in 50 of 59 pairs, and wrongly said 'wets' in 9 and 'does not wet' in 0, while guessing that metals alone are wetted gets 50. No nitride, silica or passivated face was among these. The search can miss a form's lowest cluster, and the slab, its mesh or a sheet's cell can be too small. A search of twice the effort from another seed, on 25 random pairs whose surface mostly stays intact, ended over 0.1 eV lower for 8 of 129 structures and as much higher for 1 (by at most 1.2 eV, or 11% of that one's binding against free atoms). It found 6 forms that the first hadn't, and missed 3. With a denser mesh (and a metal one layer thicker) or a wider sheet, the binding per atom of 12 clusters of four against free atoms moved by at most 0.09 eV (2%). Heaped less flat moved by at most 0.11 eV (10% of its mean size), but for one case whose new search missed the lowest heap, by 2.0 eV."], "members": [{"member": "Ag(111)", "note": "A reacted structure lies 1.0 eV lower in r²SCAN+rVV10. Its own record lists doubts.", "r²SCAN+rVV10": 2.31, "RPBE": 2.05, "PBEsol": 2.41}, {"member": "Co(0001)", "note": "A reacted structure lies 0.4 eV lower in RPBE. Its own record lists doubts.", "RPBE": 1.03, "r²SCAN+rVV10": 1.2}, {"member": "Cu(100)", "note": "Its own record lists doubts.", "r²SCAN+rVV10": 1.49, "RPBE": 1.34, "PBEsol": 1.57}, {"member": "Cu(111)", "note": "Its own record lists doubts.", "r²SCAN+rVV10": 1.79, "RPBE": 1.59, "PBEsol": 1.89}, {"member": "Ir(111)", "note": "Its own record lists doubts.", "r²SCAN+rVV10": 1.25, "RPBE": 1.06, "PBEsol": 1.29}, {"member": "Mo(110)", "r²SCAN+rVV10": -0.09, "RPBE": -0.32, "PBEsol": -0.04}, {"member": "Pt(111)", "note": "Its own record lists doubts.", "r²SCAN+rVV10": 1.52, "RPBE": 1.34, "PBEsol": 1.6}, {"member": "Rh(111)", "note": "Its own record lists doubts.", "PBEsol": 1.36, "r²SCAN+rVV10": 1.37, "RPBE": 1.15}, {"member": "Ru(0001)", "note": "Its own record lists doubts.", "r²SCAN+rVV10": 0.88, "RPBE": 0.67, "PBEsol": 0.87}, {"member": "Ta(110)", "r²SCAN+rVV10": -0.72, "RPBE": -0.91, "PBEsol": -0.52}, {"member": "Ti(0001)", "note": "Its own record lists doubts.", "PBEsol": -0.8, "r²SCAN+rVV10": -0.67, "RPBE": -1.03}, {"member": "TiN(111), with a full layer of NH in the places of the next N", "note": "A reacted structure lies 3.2 eV lower in r²SCAN+rVV10. Its own record lists doubts.", "r²SCAN+rVV10": 3.17, "RPBE": 2.73, "PBEsol": 3.2}, {"member": "TiN(111), with a full layer of O in the places of the next N", "note": "A reacted structure lies 1.1 eV lower in r²SCAN+rVV10. Its own record lists doubts.", "r²SCAN+rVV10": 3.21, "RPBE": 2.81, "PBEsol": 3.27}, {"member": "TiN(111), with a full layer of O in the places of the next N, and H on one O in three", "note": "A reacted structure lies 2.3 eV lower in r²SCAN+rVV10. Its own record lists doubts.", "r²SCAN+rVV10": 3.28, "RPBE": 2.84, "PBEsol": 3.35}, {"member": "W(110)", "r²SCAN+rVV10": -0.42, "RPBE": -0.62, "PBEsol": -0.32}, {"member": "a free monolayer of MoS₂, with one top S in 16 missing", "note": "Its own record lists doubts.", "r²SCAN+rVV10": 2.28, "PBEsol": 2.23, "rev-vdW-DF2": 2.16}, {"member": "bare AlN(10-10)", "note": "Its own record lists doubts.", "r²SCAN+rVV10": 2.11, "PBEsol": 2.15, "rev-vdW-DF2": 2.0}, {"member": "bare GaN(10-10)", "note": "Its own record lists doubts.", "r²SCAN+rVV10": 2.19, "PBEsol": 2.31, "rev-vdW-DF2": 2.1}, {"member": "bare IrO₂(110)", "note": "Its own record lists doubts.", "r²SCAN+rVV10": 1.46, "RPBE": 1.37, "PBEsol": 1.62}, {"member": "bare MgO(100)", "note": "Its flat form's atoms differ in height by 1.1 Å, so that form isn't a level layer. Its own record lists doubts.", "r²SCAN+rVV10": 3.0, "PBEsol": 3.08, "rev-vdW-DF2": 2.93}, {"member": "bare NiAl(110)", "note": "A reacted structure lies 1.1 eV lower in r²SCAN+rVV10. Its own record lists doubts.", "r²SCAN+rVV10": 1.31, "RPBE": 1.06}, {"member": "bare RuAl(110)", "note": "Its own record lists doubts.", "PBEsol": 0.88, "r²SCAN+rVV10": 0.86, "RPBE": 0.67}, {"member": "bare RuO₂(110)", "note": "Its own record lists doubts.", "PBEsol": 1.82, "r²SCAN+rVV10": 1.79, "RPBE": 1.55}, {"member": "bare TaC(100)", "note": "Its own record lists doubts.", "r²SCAN+rVV10": 1.08, "RPBE": 0.85, "PBEsol": 1.07}, {"member": "bare TiC(100)", "note": "A reacted structure lies 0.4 eV lower in r²SCAN+rVV10. Its own record lists doubts.", "r²SCAN+rVV10": 1.48, "RPBE": 1.24, "PBEsol": 1.4}, {"member": "bare TiN(100)", "note": "Its own record lists doubts.", "r²SCAN+rVV10": 1.77, "RPBE": 1.59, "PBEsol": 1.8}, {"member": "bare TiN(111), ending in Ti", "note": "Its own record lists doubts.", "PBEsol": -0.34, "r²SCAN+rVV10": -0.46, "RPBE": -0.71}, {"member": "bare WC(0001), ending in W", "note": "Its own record lists doubts.", "r²SCAN+rVV10": -0.05, "RPBE": -0.26, "PBEsol": -0.01}, {"member": "bare ZrN(100)", "note": "Its flat form's atoms differ in height by 1.0 Å, so that form isn't a level layer. Its own record lists doubts.", "r²SCAN+rVV10": 1.12, "RPBE": 1.0, "PBEsol": 1.26}, {"member": "bare monoclinic HfO₂(-111)", "note": "Its flat form's atoms differ in height by 0.9 Å, so that form isn't a level layer. In rev-vdW-DF2 its lone adatom is another, from a wider search. Its own record lists doubts.", "PBEsol": 2.57, "rev-vdW-DF2": 2.44}, {"member": "bare monoclinic WO₃(001)", "note": "Its flat form's atoms differ in height by 1.5 Å, so that form isn't a level layer. Its own record lists doubts.", "r²SCAN+rVV10": 2.47, "PBEsol": 2.37, "rev-vdW-DF2": 2.33}, {"member": "bare monoclinic ZrO₂(-111)", "note": "Its flat form's atoms differ in height by 0.9 Å, so that form isn't a level layer. Its own record lists doubts.", "PBEsol": 2.55, "rev-vdW-DF2": 2.41}, {"member": "bare rutile TiO₂(110)", "r²SCAN+rVV10": 2.59, "PBEsol": 2.63}, {"member": "bare wurtzite ZnO(10-10)", "note": "Its flat form's atoms differ in height by 1.5 Å, so that form isn't a level layer. A reacted structure lies 0.9 eV lower in r²SCAN+rVV10. Its own record lists doubts.", "r²SCAN+rVV10": 2.57, "PBEsol": 2.69, "rev-vdW-DF2": 2.48}, {"member": "bare α-Al₂O₃(0001)", "note": "Its flat form's atoms differ in height by 1.3 Å, so that form isn't a level layer. Its own record lists doubts.", "r²SCAN+rVV10": 2.8, "PBEsol": 2.94, "rev-vdW-DF2": 2.72}, {"member": "bare α-MoO₃(010)", "note": "Its flat form's atoms differ in height by 0.9 Å, so that form isn't a level layer. Its own record lists doubts.", "r²SCAN+rVV10": 2.54, "PBEsol": 2.5, "rev-vdW-DF2": 2.41}, {"member": "bare β-Mo₂N(001)", "note": "A reacted structure lies 1.6 eV lower in PBEsol. Its own record lists doubts.", "PBEsol": 0.95, "r²SCAN+rVV10": 0.95, "RPBE": 0.86}, {"member": "bare β-Si₃N₄(0001)", "note": "Its flat form's atoms differ in height by 0.9 Å, so that form isn't a level layer.", "r²SCAN+rVV10": 1.4, "PBEsol": 1.39, "rev-vdW-DF2": 1.29}, {"member": "fluorinated α-Al₂O₃(0001), with 15.3 bridging F per nm²", "note": "Its flat form's atoms differ in height by 1.1 Å, so that form isn't a level layer. Its own record lists doubts.", "r²SCAN+rVV10": 3.82, "PBEsol": 3.96, "rev-vdW-DF2": 3.7}, {"member": "graphene", "note": "Its flat form's atoms differ in height by 1.0 Å, so that form isn't a level layer. In PBEsol its lone adatom is another, from a wider search.", "r²SCAN+rVV10": 3.63, "PBEsol": 3.63, "rev-vdW-DF2": 3.44}, {"member": "hydroxylated α-Al₂O₃(0001), with 15.3 bridging OH per nm²", "note": "Its flat form's atoms differ in height by 1.0 Å, so that form isn't a level layer. Its own record lists doubts.", "r²SCAN+rVV10": 3.39, "PBEsol": 3.48, "rev-vdW-DF2": 3.26}, {"member": "monolayer 1T-PtSe₂", "note": "A reacted structure lies 2.0 eV lower in r²SCAN+rVV10. Its own record lists doubts.", "r²SCAN+rVV10": 2.78, "PBEsol": 2.7, "rev-vdW-DF2": 2.61}, {"member": "monolayer MoSe₂", "note": "Its own record lists doubts.", "r²SCAN+rVV10": 3.04, "PBEsol": 3.08, "rev-vdW-DF2": 2.92}, {"member": "monolayer MoS₂", "note": "Its flat form's atoms differ in height by 0.8 Å, so that form isn't a level layer. Its own record lists doubts.", "r²SCAN+rVV10": 2.87, "PBEsol": 2.82, "rev-vdW-DF2": 2.74}, {"member": "monolayer MoTe₂", "note": "Its flat form's atoms differ in height by 1.0 Å, so that form isn't a level layer. Its own record lists doubts.", "r²SCAN+rVV10": 2.84, "PBEsol": 2.81, "rev-vdW-DF2": 2.73}, {"member": "monolayer WSe₂", "note": "Its own record lists doubts.", "r²SCAN+rVV10": 3.14, "PBEsol": 3.17, "rev-vdW-DF2": 3.01}, {"member": "monolayer WS₂", "note": "Its own record lists doubts.", "r²SCAN+rVV10": 2.99, "PBEsol": 3.02, "rev-vdW-DF2": 2.87}, {"member": "monolayer h-BN", "note": "Its flat form's atoms differ in height by 0.9 Å, so that form isn't a level layer. In rev-vdW-DF2 its lone adatom is another, from a wider search.", "r²SCAN+rVV10": 3.59, "PBEsol": 3.63, "rev-vdW-DF2": 3.44}, {"member": "α-cristobalite SiO₂(101) with 2.4 OSiMe₃ and 2.4 OH per nm²", "note": "Its flat form's atoms differ in height by 2.0 Å, so that form isn't a level layer. A reacted structure lies 2.4 eV lower in r²SCAN+rVV10. Its own record lists doubts.", "r²SCAN+rVV10": 3.5, "PBEsol": 3.43, "rev-vdW-DF2": 3.41}, {"member": "α-cristobalite SiO₂(101) with 4.9 Cl per nm²", "note": "A reacted structure lies 3.3 eV lower in r²SCAN+rVV10. Its own record lists doubts.", "r²SCAN+rVV10": 3.45, "PBEsol": 3.45}, {"member": "α-cristobalite SiO₂(101) with 4.9 F per nm²", "note": "Its flat form's atoms differ in height by 0.9 Å, so that form isn't a level layer. A reacted structure lies 0.6 eV lower in r²SCAN+rVV10. Its own record lists doubts.", "r²SCAN+rVV10": 3.67, "PBEsol": 3.77, "rev-vdW-DF2": 3.57}, {"member": "α-cristobalite SiO₂(101) with 4.9 NH₂ per nm²", "note": "A reacted structure lies 0.9 eV lower in r²SCAN+rVV10. Its own record lists doubts.", "r²SCAN+rVV10": 3.26, "PBEsol": 3.34, "rev-vdW-DF2": 3.16}, {"member": "α-cristobalite SiO₂(101) with 4.9 single silanols per nm²", "note": "Its flat form's atoms differ in height by 1.0 Å, so that form isn't a level layer. A reacted structure lies 1.1 eV lower in r²SCAN+rVV10. Its own record lists doubts.", "r²SCAN+rVV10": 3.56, "PBEsol": 3.66, "rev-vdW-DF2": 3.41}, {"member": "β-Si₃N₄(10-10) with 4.5 NH₂ and 4.5 NH per nm²", "note": "Its flat form's atoms differ in height by 0.8 Å, so that form isn't a level layer. A reacted structure lies 0.8 eV lower in r²SCAN+rVV10. Its own record lists doubts.", "r²SCAN+rVV10": 2.92, "PBEsol": 3.0, "rev-vdW-DF2": 2.81}]}]}